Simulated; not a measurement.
{"property": "local vibrational modes of a defect", "host": "α-Al₂O₃", "formula": "Al2O3", "defect": "Ga on a site of Al paired with an interstitial H", "symbol": "Ga_Al–H_i", "charge": "-1", "space_group_of_the_host": "R-3c", "series": ["Local modes of an interstitial H paired with another defect, in α-Al₂O₃", "Local modes of Ga_Al–H_i in α-Al₂O₃, by charge", "Local modes of Ga_Al–H_i(-1) across hosts"], "method": "Every value is calculated by DFT, and not measured, in the plane-wave PAW program VASP 6.6.1, and is in the meta-GGA r²SCAN unless it's under another method's name. The cell has 80 sites, on the lattice of r²SCAN in our DFT code, with one mean-value k-point, a cutoff of 500 eV and the PAW files Al, Ga_d_GW, H_GW and O_GW_new. Its charge has a uniform background, and its forces no correction for that. Each run began with a rough one in PBEsol, from neutral atoms, whose mismatch in charge can set off a BRMIX warning there. The form and spin that it starts from were the lowest at this charge in HSE06, in a search of many sites, shapes and spins in our DFT code, on an earlier build, in which this charge is stable for some Fermi levels. That leaves out states whose carrier spreads into the host's bands. Such a search misses a lower form in about 4% of cases. r²SCAN relaxed that start, and moved the light atom (H#1) by ±0.02 Å along three axes. The other force constants began as the perfect supercell's in r²SCAN, with guessed springs for new bonds. Those that a local mode needs were then calculated, by further moves along it, until at least 95% of it lay along calculated moves. That analysis is by our own code. To compare methods, the screened hybrid HSE06 and the GGAs PBEsol and RPBE were each set to relax the defect in that cell, and to move it there along the highest of those modes, up to three (only the highest of a degenerate set), allowing for a small change in their shape. All keep that one lattice. Each method's own would change its values. A stretch's anharmonic levels solve Schrödinger's equation on r²SCAN's curve along that mode alone. That leaves out its coupling to bends, rotation and the neighbours' own motion, which matters most for H between two atoms or in a strong hydrogen bond. There is no dispersion term, spin–orbit coupling, temperature or zero-point expansion of the lattice.", "lab_check": "For modes of H, r²SCAN passed a check against 43 measured lines, mostly stretches, in Si, Ge, III–V and II–VI compounds and oxides. Taking the anharmonic fundamental where one is given, it was 3.3% off on average and 12% at worst, and its changes between defects in one host were 15% off, with the right sign in all 61 that were over 3%. Ten of those stretches have only a harmonic value, which was 5% too high on average. With the same anharmonic shifts, HSE06 was about 4% off (mostly too high), PBEsol 6% (mostly too low) and RPBE 3%. Over both H and heavier atoms, 45 isotope shifts were 4.6% off. Most of the measured lines were read in abstracts, reviews and tables, and no mode in a gap of the host's bands was among them.", "known_error": "In 95 defects in oxides, nitrides and other crystals with wide gaps, a cell of about twice this size changed local modes by 0.5% on average and 2.6% at most, but for one that relaxed otherwise. A 2×2×2 k-mesh changed those of about 120 defects by 0.2% on average and 3% at most. Harder PAW files at 950 eV changed 115 defects' modes by 0.5% on average and 7% at most. Moving every atom changed three defects' by at most 0.2%. A mode near a band's edge can count as local in one cell and not in another, and one can be missed if it's weakly localised, above all in a gap, or if it lies mostly on a displaced neighbour. Under 1,000 cm⁻¹ HSE06's values, which come from its forces, are now and then rough. ", "definitions": "A local mode here lies outside the perfect crystal's phonon bands (over 1% above their top, or in a gap and 2.5% clear of them), and has at least 30% of its kinetic energy on the light atoms and their neighbours. The defect's other atoms may have modes of their own, which are given apart, and only where they were calculated and lie over 2% above the bands. The point group is that of the atoms within about 3 Å of the defect, to 0.05 Å. Modes that it makes degenerate are given as one, at their mean, since the cell's shape and its k-points can split them, and can lower the point group too. Wavenumbers are harmonic unless they're called anharmonic, and are for each element's commonest isotope. Whether a mode shows in infrared absorption or Raman scattering isn't calculated. A light atom's force constants and own wavenumbers are with every other atom held, along its three principal axes, and aren't lines of a spectrum. Its quartiles are those of the wavenumbers among which its kinetic energy along that axis is shared once all atoms move. Inside the host's bands these are rough, since they rest mostly on the perfect crystal's force constants, and are no sharp lines. A small v is a vacancy.", "structure_in_r²SCAN": {"shape": "One Ga lies 0.32 Å from a 6-fold site of Al, with 1 H at 1.58 Å and 6 O at 1.94 to 2.22 Å. One H lies between the sites, with 1 Ga at 1.58 Å, 1 Al at 1.75 Å and 3 O at 2.11 Å. Those two atoms are 1.58 Å apart.", "point_group": "C3", "atoms_Å": {"H#1": "0.000 0.000 0.000", "Ga#2": "0.000 0.000 -1.582", "Al#3": "-0.001 0.000 1.755"}, "largest_force_left_eV/Å": 0.007}, "electrons_in_r²SCAN": {"net_spin_μB": 0, "least_gap_within_one_spin_at_the_k_point_eV": 4.64, "energies_of_other_net_spins_above_it_unrelaxed_eV": {"2 μB": 4.65}}, "top_of_the_host's_phonon_bands_in_r²SCAN": "877 cm⁻¹, from the force constants of a perfect cell of 190 sites. Those lack the long-range field of the longest longitudinal optical waves, which may lie higher, or in a gap. Without that field a gap among the optical bands can also close, and a mode in it then isn't listed.", "local_modes": [{"r²SCAN_wavenumber_cm⁻¹": 2197, "degeneracy": 1, "lies": "151% above the host's phonon bands", "motion": "It mainly stretches Ga#2–H#1.", "shares_of_its_kinetic_energy": {"H#1": 0.98}, "moves_for_a_longest_of_1": {"H#1": "0.00 0.00 1.00"}, "changes_of_bonds_with_those_moves": {"H#1–Ga#2": 1.01, "H#1–Al#3": -1.0}, "direction_of_H#1's_move": "0° from the c axis", "isotopes_in_r²SCAN": [{"change": "D in place of H at H#1", "wavenumber_cm⁻¹": 1570, "shift_cm⁻¹": -626.8, "ratio_of_H's_to_D's": 1.399}], "anharmonic_in_r²SCAN": {"fundamental_cm⁻¹": "not given, as the stretch pulls on the neighbours too hard for one coordinate to describe it, which makes its harmonic value rough too", "change_in_Ga#2–H#1_in_Å_and_energy_in_eV": ["-0.313 1.179", "-0.157 0.247", "0.000 0.000", "0.157 0.208", "0.313 0.839", "0.470 2.049"]}, "by_method_cm⁻¹": {"r²SCAN": 2197, "HSE06": 2192, "PBEsol": 2138, "RPBE": 2163}, "methods'_range_as_%_of_their_mean": 2.7}, {"r²SCAN_wavenumber_cm⁻¹": 1316, "degeneracy": 2, "split_in_this_cell_into_cm⁻¹": [1317, 1315], "lies": "50% above the host's phonon bands", "motion": "H#1 moves across its bonds to Ga#2 and Al#3: a bend, or wag.", "shares_of_its_kinetic_energy": {"H#1": 0.94}, "isotopes_in_r²SCAN": [{"change": "D in place of H at H#1", "wavenumber_cm⁻¹": 966, "shift_cm⁻¹": -350.0, "ratio_of_H's_to_D's": 1.362}], "by_method_cm⁻¹": {"r²SCAN": 1317, "HSE06": 1297, "PBEsol": 1228, "RPBE": 1256}, "methods'_range_as_%_of_their_mean": 7.0}], "light_atoms_in_r²SCAN": [{"atom": "H#1", "neighbours_Å": {"Ga#2": 1.582, "Al#3": 1.755}, "angle_between_them_°": 180, "principal_axes": [{"axis": "0.00 0.00 1.00", "force_constant_eV/Å²": 17.5, "own_wavenumber_cm⁻¹": 2176, "quartiles_cm⁻¹": [2200, 2200, 2200]}, {"axis": "-0.68 0.73 0.00", "force_constant_eV/Å²": 6.06, "own_wavenumber_cm⁻¹": 1279, "quartiles_cm⁻¹": [1320, 1320, 1320]}, {"axis": "0.73 0.68 0.00", "force_constant_eV/Å²": 6.04, "own_wavenumber_cm⁻¹": 1277, "quartiles_cm⁻¹": [1320, 1320, 1320]}], "harmonic_zero_point_energy_saved_by_D_meV": 85}], "bonds_by_method_Å": {"H#1–Ga#2": {"r²SCAN": 1.582, "HSE06": 1.582, "PBEsol": 1.586, "RPBE": 1.587}}, "host_crystal": {"primitive_cell_Å": ["-4.7596 0.0000 0.0000", "2.3798 -4.1219 0.0000", "-2.3798 1.3740 4.3321"], "supercell_matrices": {"80 sites": [[-2, -2, 0], [-2, 0, 0], [0, 0, -2]]}}, "run_times": ["r²SCAN relaxation, force constants and local modes, in VASP, in the small cell (81 atoms): 2,707 s on 16 vCPUs (AMD EPYC).", "HSE06 relaxation and displacements, in VASP, in the small cell (81 atoms): 1,003 s on 16 vCPUs (AMD EPYC).", "PBEsol relaxation and displacements, in VASP, in the small cell (81 atoms): 144 s on 16 vCPUs (AMD EPYC).", "RPBE relaxation and displacements, in VASP, in the small cell (81 atoms): 160 s on 16 vCPUs (AMD EPYC).", "r²SCAN single point at another spin, in VASP, in the small cell (81 atoms): 138 s on 16 vCPUs (AMD EPYC)."]}